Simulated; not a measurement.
{"reaction": "WO2Cl2 + CH4 → W(CH3O)(OH)Cl2", "what": "[3+2] addition in the gas: the H–CH3 bond of CH4 splits between two oxo ligands, which reduces the W.", "about": "One reaction of two uncharged molecules in the gas. The first is a precursor for atomic layer or chemical vapour deposition, a fragment of one or the product of its earlier exchanges, and the other a co-reactant, etchant, by-product or radical that it may meet. Such reactions run where doses overlap, and are only analogues of those on a surface. The reaction was listed by rule, so the same pair may react faster in another way, and its molecules may never have been made. Each is taken as a monomer, though some, such as BH3 and many of Al's, dimerise. Formulas show which atoms are joined, and no multiple bonds.", "method": {"program": "PySCF 2.15.1, in Gaussian basis sets with density fitting. Elements beyond Kr have scalar-relativistic core potentials, and lighter ones no relativity.", "search": "The learned potential OrbMol-v2 searched each molecule's shapes, conformers and spins. It sought the path from random guesses with the bonds half made, and by drawing the free molecules together, and followed each saddle down on both sides. Isomers of one complex are taken to interconvert freely.", "structures": "The lowest few forms of each molecule and the lowest path's saddles were relaxed in ωB97X-D3(BJ), in def2-TZVP with def2-SVP on C and H. So were that path's intermediates, and the reactants' complex and the deepest one where the potential binds them by over 34 kJ/mol, in one whole spin. That functional also gave the harmonic vibrations (by finite differences), the dipoles, the Mayer bond orders and the Hirshfeld charges, whose free atoms are spherical, spin-restricted Hartree–Fock ones.", "energies": "Single points on those structures in def2-TZVPD, with no counterpoise correction. ωB97M-V is the main method, and each molecule has the spin that is lowest in it. Open shells are unrestricted, and so is a singlet saddle, pair's complex or molecule with a partly filled d shell, where ωB97X-D3(BJ) finds that lower. Those states were tested for stability only in that functional, from which the others start. The d⁰ molecules of Cr, Ru and Os were tested too, unless a doubt says otherwise, but are taken as open shells only where all four functionals prefer that by 8 kJ/mol or more, since exact exchange favours it. Other singlet molecules are restricted and untested. r²SCAN has no exact exchange, and usually puts barriers too low. Spin–orbit coupling is left out, but for the levels of free O, OH and halogen atoms, which are from separate first-order PBE0 runs in our DFT code.", "CCSD(T)": "On restricted Hartree–Fock orbitals with a frozen core, in def2-TZVPP, plus MP2's change on going to def2-QZVPP. It isn't extrapolated to a complete basis. Transition metals' outer s and p shells, and the d shells of Ga to Br and In to I, are correlated in these valence bases with no counterpoise correction, which overbinds their saddles and complexes (by up to 26 kJ/mol, or 39%, in a few tests in MP2).", "thermal_terms": "Ideal gases at 1 bar, of rigid rotors with unscaled harmonic vibrations, each in one conformer. The entropy of modes under about 100 cm⁻¹ is damped by Grimme's formula. All the methods share these terms.", "rates": "Transition-state theory from the free reactants over each saddle, with Eckart's tunnelling. That is in series with their meeting, as hard spheres 5 Å across, and with the products' parting, by detailed balance with such a meeting (or for a single product, with its falling apart at kT/h). They're forward rates, in the limit of high pressure, with any complex in a steady state. An error of 10 kJ/mol changes one eightfold at 300 °C. The shared entropies' error can be tenfold too, and isn't in the spread."}, "known_errors": ["Against measurements on small molecules, ωB97M-V missed three of our five marks. Its reaction enthalpies are off by 7 kJ/mol on average (8%) in 27 cases with no transition metal, which passed, and by 20 (24%) in 14 with one, which missed. Its 16 rates of abstraction are off threefold on average, which passed. Its 12 other rates are off twentyfold, and their changes between like cases by 106%, which missed. The worst are its only two of transition metals: Ti(NMe2)4 with NH3 is ten million times too slow, for no known reason, and Fe(CO)4 with H2, which changes spin, 20,000 times too fast. Its 20 activation energies are off by 7 kJ/mol (42%), which missed. In that order CCSD(T), which lacks that Ti case, is off by 6%, 16%, elevenfold, eightfold and 21%. Four more cases have no calculated rate. Nearly all the rates are of silanes and germanes, and none is of Mo, W, Ru, Rh or Ir, nor of an exchange between centres, a silylation, an addition to an oxo or a transfer of O.", "In 47 random cases with a rate, most of them small, a separate search from other random starts gave one over ten times higher in 1 (2%), by 300,000 times, and over ten times lower in 2.", "DFT refines only the potential's lowest saddle for a stage, unless that fails. "], "molecules": {"WO2Cl2": {"spin": "singlet", "charges_e": ["W +0.78"], "dipole_D": 1.84, "symmetry_number": 2}, "CH4": {"spin": "singlet", "reacting_bonds": ["H–C 1.10 Å, order 1.00"], "dipole_D": 0.0, "symmetry_number": 12}, "W(CH3O)(OH)Cl2": {"spin": "triplet", "other_spins_over_it_kJ_mol": {"singlet": {"ωB97M-V": 15.6, "PW6B95-D3(BJ)": 12.6, "PBE0-D3(BJ)": 23.2, "r²SCAN-D4": 14.9}}, "reacting_bonds": ["H–O 0.97 Å, order 0.93", "C–O 1.42 Å, order 0.86"], "charges_e": ["W +0.61", "C -0.02"], "dipole_D": 3.01, "symmetry_number": 1}}, "the_parted_bond_in_the_product": "H–C 4.72 Å, order 0.00", "reaction_enthalpy_at_298_K_kJ_mol": {"ωB97M-V": 182.5, "PW6B95-D3(BJ)": 201.9, "PBE0-D3(BJ)": 190.9, "r²SCAN-D4": 230.4, "CCSD(T)": 239.0, "range": "56.5 kJ/mol, 27% of their mean size", "signs": "agree"}, "of_which_zero_point_kJ_mol": 9.7, "reaction_entropy_at_298_K_J_mol_K": -97.8, "ωB97M-V_reaction_free_energy_at_1_bar_kJ_mol": {"100 °C": 220.0, "200 °C": 231.1, "300 °C": 242.3, "400 °C": 253.4}, "paths": [{"whole_spin": "singlet", "tries": 192, "path": "The lowest found. A lower one may exist.", "stages": [{"saddle_between": "the reactants' complex and the product, by descents in DFT", "imaginary_mode_cm-1": "704i", "enthalpy_over_the_free_reactants_at_298_K_kJ_mol": {"ωB97M-V": 389.3, "PW6B95-D3(BJ)": 374.6, "PBE0-D3(BJ)": 366.6, "r²SCAN-D4": 365.8, "CCSD(T)": 374.5, "range": "23.5 kJ/mol, 6% of their mean size", "signs": "agree"}, "of_which_zero_point_kJ_mol": 1.4, "entropy_at_298_K_J_mol_K": -128.2, "parting": ["H–C 1.74 Å, order 0.25"], "forming": ["H–O 1.03 Å, order 0.78", "C–O 1.90 Å, order 0.49"], "other_bonds_between_the_two": ["W–C 3.24 Å, order 0.29"], "charge_on_the_first_reactants_atoms_e": -0.15, "structure_Å": "W 0.00 0.00 0.00; Cl 0.70 -1.74 1.23; Cl 1.30 1.82 -0.23; O -0.73 -0.52 -1.59; O -1.64 0.47 0.46; C -3.15 0.31 -0.68; H -1.74 -0.31 -1.48; H -3.22 1.33 -1.06; H -3.42 -0.44 -1.44; H -3.76 0.15 0.22"}]}, {"whole_spin": "triplet", "tries": 240, "path": "None was found, which doesn't show that the reaction is slow."}], "rates": {"whole_spin": "singlet", "caution": "Some of these results are doubtful; see the notes after them.", "°C": [100, 200, 300, 400], "log10_rate_constant_cm3_per_molecule_and_s": {"ωB97M-V": [-67.5, -56.0, -48.4, -43.0], "PW6B95-D3(BJ)": [-65.5, -54.3, -47.1, -41.9], "PBE0-D3(BJ)": [-64.4, -53.5, -46.3, -41.3], "r²SCAN-D4": [-64.3, -53.4, -46.3, -41.2], "CCSD(T)": [-65.5, -54.3, -47.0, -41.9], "range": [3.2, 2.6, 2.1, 1.8]}, "ωB97M-V_log10_chance_per_collision": [-58.3, -46.8, -39.2, -33.9], "ωB97M-V_limited_at_300_°C_by": "a saddle", "ωB97M-V_tunnelling_factor_at_the_highest_saddle": [1.4, 1.2, 1.1, 1.1], "notes_on_the_results": {"caution": ["The triplet path has no rate, and may lie lower, so the real rate may be far higher than the one given."]}}, "doubts": ["A single product has to lose its energy in collisions, so at a reactor's low pressure the rate can be far lower, or the product may fall apart in another way.", "An open 5d shell has strong spin–orbit coupling, which is left out, and can move these energies by tens of kJ/mol.", "Some of these results are doubtful; see the notes after them."], "notes_on_the_results": {"doubts": ["The rate is the singlet path's, which the products in their lowest spins can reach only by a change of spin. That crossing wasn't calculated, and can make it far slower, unless they can first form in that spin at little cost.", "The triplet path has no rate, and may lie lower, so the real rate may be far higher than the one given."]}, "run_times": ["search over shapes, conformers and spins, with the learned potential OrbMol-v2, 3 runs (5 to 10 atoms): 9 to 60 s each on 4 vCPUs (AMD EPYC, Intel Xeon).", "ωB97X-D3(BJ) relaxations and vibrations, and single points in four functionals, in PySCF, 2 runs (5 to 10 atoms): 180 to 3,309 s each on 8 vCPUs (AMD EPYC).", "ωB97X-D3(BJ) relaxations and vibrations, and single points in four functionals, in PySCF (5 atoms): 15 s on 4 vCPUs (AMD EPYC).", "search for a reaction's path, with the learned potential OrbMol-v2, 4 runs (10 atoms): 147 to 324 s each on 16 vCPUs (AMD EPYC, Intel Xeon).", "ωB97X-D3(BJ) saddle search and vibrations, and single points in four functionals, in PySCF (10 atoms): 1,559 s on 8 vCPUs (AMD EPYC).", "CCSD(T) in a triple-zeta basis, and MP2 in that and a quadruple-zeta one, in PySCF, 2 runs (10 atoms): 1,284 to 7,307 s each on 16 vCPUs (AMD EPYC).", "CCSD(T) in a triple-zeta basis, and MP2 in that and a quadruple-zeta one, in PySCF (5 atoms): 248 s on 8 vCPUs (AMD EPYC).", "CCSD(T) in a triple-zeta basis, and MP2 in that and a quadruple-zeta one, in PySCF (5 atoms): 7 s on 4 vCPUs (AMD EPYC)."]}